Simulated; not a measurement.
{"series": "Si at the Σ11 (113)[1-10] symmetric tilt boundary of fcc metals", "what_changes": "the host", "about": "These values are gathered from the members' own records, and the series may have further members that aren't given here. A pair of members is compared in the methods that have both. The methods disagree on it if two put it in opposite orders, each by more than any stated margin, and it's otherwise too close to tell if one is within that margin. Signs are counted likewise. A percentage is null where the mean size is within the margin. Agreement between methods doesn't show that they're right.", "quantities": [{"quantity": "segregation energy, in eV: the guest's lowest form at the boundary less its lowest in the bulk, so negative where it's bound", "methods_and_checks": ["r²SCAN relaxations, from a learned potential's search, with the other methods as single points on those structures, scaled to their own lattices. They're at 0 K, with one guest in a small periodic cell. In our tests on 14 cases in metals, twice the area moved the lowest segregation energy by 0.04 eV on average (6% of the mean size, and at most 0.20 eV), and the change in the work of separation by 0.05 eV on average (5% of the mean size, and at most 0.39 eV). Harder searches on other potentials found a form over 0.05 eV lower, in the bulk or at the boundary, in none of 40 random cases, and on the faces in 1 of 40. This sort missed its lab check, of segregation energies in metals. Differences between guests' enthalpies in one metal were off by 0.43 eV, or 139% of their measured size. The median of three of our higher-energy boundaries stood for a polycrystal. Ours is the lowest site's energy at 0 K, while a measurement is made hot, and averages over many sites."], "members": [{"member": "Al", "r²SCAN": -0.16, "PBEsol": -0.1, "RPBE": -0.1}, {"member": "Cu", "r²SCAN": -0.08, "PBEsol": -0.09, "RPBE": -0.06}, {"member": "Rh", "r²SCAN": -0.3, "PBEsol": -0.31, "RPBE": -0.29}, {"member": "Ir", "r²SCAN": -0.54, "PBEsol": -0.54, "RPBE": -0.52}], "agreement": {"margin": 0.05, "all methods": {"on_each_member's_sign": {"agree": 4, "disagree": 0}, "on_each_pair's_order": {"agree": 5, "disagree": 0, "too_close_to_tell": 1}}, "PBEsol against r²SCAN": {"on_each_member's_sign": {"agree": 4, "disagree": 0}, "on_each_pair's_order": {"agree": 5, "disagree": 0, "too_close_to_tell": 1}, "mean_difference": 0.01, "mean_absolute_difference_as_percent_of_the_mean_size": 7.4, "mean_absolute_difference_in_changes_between_members_as_percent_of_their_mean_size": 14.5}, "RPBE against r²SCAN": {"on_each_member's_sign": {"agree": 4, "disagree": 0}, "on_each_pair's_order": {"agree": 5, "disagree": 0, "too_close_to_tell": 1}, "mean_difference": 0.0275, "mean_absolute_difference_as_percent_of_the_mean_size": 10.2, "mean_absolute_difference_in_changes_between_members_as_percent_of_their_mean_size": 9.9}}}, {"quantity": "change in the ideal work of separation, in eV for each guest, when the boundary is parted into two free faces, with the guest in its lowest form on or just under either face", "methods_and_checks": ["r²SCAN relaxations, from a learned potential's search, with the other methods as single points on those structures, scaled to their own lattices. They're at 0 K, with one guest in a small periodic cell. In our tests on 14 cases in metals, twice the area moved the lowest segregation energy by 0.04 eV on average (6% of the mean size, and at most 0.20 eV), and the change in the work of separation by 0.05 eV on average (5% of the mean size, and at most 0.39 eV). Harder searches on other potentials found a form over 0.05 eV lower, in the bulk or at the boundary, in none of 40 random cases, and on the faces in 1 of 40. This sort passed its lab check, of the sign of a guest's effect on cohesion in metals. Most of those measurements are loose, and the size of the change is unchecked."], "members": [{"member": "Al", "r²SCAN": -0.25, "PBEsol": -0.15, "RPBE": -0.22}, {"member": "Cu", "r²SCAN": -0.4, "PBEsol": -0.32, "RPBE": -0.25}, {"member": "Rh", "r²SCAN": -0.55, "PBEsol": -0.54, "RPBE": -0.44}, {"member": "Ir", "r²SCAN": -1.35, "PBEsol": -1.33, "RPBE": -1.19}], "agreement": {"margin": 0.05, "all methods": {"on_each_member's_sign": {"agree": 4, "disagree": 0}, "on_each_pair's_order": {"agree": 5, "disagree": 0, "too_close_to_tell": 1}}, "PBEsol against r²SCAN": {"on_each_member's_sign": {"agree": 4, "disagree": 0}, "on_each_pair's_order": {"agree": 6, "disagree": 0}, "mean_difference": 0.0525, "mean_absolute_difference_as_percent_of_the_mean_size": 8.2, "mean_absolute_difference_in_changes_between_members_as_percent_of_their_mean_size": 9.6}, "RPBE against r²SCAN": {"on_each_member's_sign": {"agree": 4, "disagree": 0}, "on_each_pair's_order": {"agree": 5, "disagree": 0, "too_close_to_tell": 1}, "mean_difference": 0.113, "mean_absolute_difference_as_percent_of_the_mean_size": 17.6, "mean_absolute_difference_in_changes_between_members_as_percent_of_their_mean_size": 12.5}}}]}